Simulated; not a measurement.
{"material": "Fm-3m ErAs(100) on R-3m CaCN₂(01-12)", "family": "metals on semiconductors and insulators", "design": {"substrate": "CaCN2", "film": "ErAs", "fit": 1}, "method": "One abrupt interface between two stoichiometric slabs in vacuum, at 0 K, with the film strained to the substrate. Indices are on the axes of each space group's standard setting. Each crystal was relaxed beforehand in r²SCAN+rVV10 in VASP. The learned potential PET-MAD ranked its faces and endings, and with D3 chose the arrangement, and but for magnetic metals and some other magnets set the film's thinning and inner displacements and each slab's far face, which DFT holds as they are. r²SCAN+rVV10 in our DFT code (PAW, 480 eV, dipole correction) relaxed up to 6 Å on each side of the interface, and the same atoms of each slab alone, for up to three pairs of endings. The values are those of the pair with the highest work of separation less the cost of its two cuts, which is the potential's less what the bare slabs gain in DFT. Band edges are those of the unstrained bulk crystals in HSE06, plus any spin–orbit shift from r²SCAN in VASP, lined up by the atoms' potentials in each slab's middle, and followed to the interface along any field there.", "check_against_measurements": {"summary": "The barriers were compared with published measurements on 249 pairs, whatever face was measured and with a pair's two barriers related by its measured gap, and were 0.45 eV off for electrons and 0.53 for holes (root mean square), with the largest misses on wide gaps. Their differences between two substrates under one metal beat predicting none, though for electrons only narrowly without the gaps of over 5 eV, but those between two metals on one substrate didn't: they were 0.44 eV off against 0.38, though 70% of those measured at 0.2 eV or more had the right sign. The works were compared with those of 62 pairs, mostly from liquid drops on ceramics or glass and then raised by 28% (the median by which the solid metals' calculated surface energies exceed their liquids' measured surface tensions), and were 0.76 J/m² too high on average, most of all on nitrides, SiC and diamond, and their differences were worse than predicting none (1.04 against 0.54 J/m²). The dipole is unchecked. Where two metals' barriers were calculated to differ by 0.65 eV or more, the measured difference was typically a third of that, so a ranking of metals is the calculation's, and may not hold in real contacts. The 25 electron barriers that were calculated at 0.6 eV or less, with 1.5 eV or more for holes, were 0.5 eV too low on average. About a fifth of the library was added after this comparison: most of its magnets, ordered alloys and semimetals, every crystal of over 24 atoms, and those with Pr, Nd or a noble gas. Eleven electron barriers with those metals, seven of them Cr's, were then 0.77 eV off, or 0.43 without Cr on BN, which was 2.2 eV too low. Three more were stopped unfinished.", "properties": {"electron barrier": {"bar": "missed, with an error in a change of substrate of 0.63 eV, against a bar of 0.40 and 1.31 for predicting no change", "least_change_taken_as_resolved": "0.65 eV"}, "hole barrier": {"bar": "missed, with an error in a change of substrate of 0.80 eV, against a bar of 0.40 and 1.71 for predicting no change", "least_change_taken_as_resolved": "0.8 eV"}}, "failed": {"a barrier's change between two metals on one substrate": "an error of 0.44 eV, against a bar of 0.40 and 0.38 for predicting no change", "work of separation": "an error in a change of 1.04 J/m², against a bar of 0.45 and 0.54 for predicting no change"}}, "known_limit": "Against measurements of liquid metals on crystals with a gap, this method's works of separation did worse than predicting no change. They are those of ideal, clean faces, and can be many times the measured ones, above all on diamond, SiC and nitrides. Where our DFT code holds a lanthanide's 4f shell in the core, it uses pslibrary's PAW files with an added f projector. That projector was set by agreement with VASP, so a repeat in VASP isn't wholly independent. Our DFT code often warns that a k-mesh, which is shifted off Γ, lacks the crystal's symmetry. For 107 bulk crystals with that warning, the HSE06 gaps were within 0.1 eV of VASP's. Its effect on the slabs is untested.", "warnings": ["The 4f electrons of Er are held in the core, as for a trivalent atom, by pslibrary's PAW files with an added f projector that was set by agreement with VASP.", "Nothing tests how far the two crystals would react in time, or whether this interface could be grown. Other faces, endings or oxygen contents can give very different values."], "caution": "Some of these results are doubtful; see the notes after them.", "substrate": {"formula": "CaCN2", "space_group": "R-3m", "lattice_lengths_A": [3.667, 3.667, 14.834], "face": "(01-12)", "cells_in_the_ending": 1, "outer_planes_before_relaxing": "N, CaC at 0.5 Å, N at 1.0 Å, N at 2.9 Å", "on_the_relaxed_bare_face": "each element's outermost atom lies at a depth of 0.0 Å for N, 0.4 Å for C and 0.4 Å for Ca", "hse06_gap_eV": 4.85, "r2scan_rvv10_gap_without_spin_orbit_coupling_eV": 3.92, "spin_orbit_coupling_included": false, "bare_ionisation_energy_eV": 5.4, "bare_electron_affinity_eV": 0.55}, "film": {"formula": "ErAs", "space_group": "Fm-3m", "lattice_lengths_A": [5.739, 5.739, 5.739], "face": "(100)", "cells_in_the_ending": 1, "outer_planes_before_relaxing": "ErAs, ErAs at 2.9 Å", "on_the_relaxed_bare_face": "each element's outermost atom lies at a depth of 0.0 Å for As and 0.2 Å for Er", "note": "The lattice lengths are the unstrained crystal's, and the bare levels the strained film's.", "bare_work_function_eV": 4.08}, "fit": "6 cells of ErAs(100) on 5 of CaCN₂(01-12), with [01-3] along [4-3-11], in 98.6 Å² and 200 atoms; the film is strained by +1.0% and −1.2% in the plane and +0.3% along its normal", "values": {"electron_barrier_eV": 2.15, "hole_barrier_eV": 2.7, "work_of_separation_J_per_m2": 0.68, "shortest_distance_across_A": 2.35, "interface_dipole_eV": 1.38}, "standard_errors": {}, "definitions": {"electron_barrier_eV": "The substrate's conduction edge less the Fermi level.", "hole_barrier_eV": "The Fermi level less the substrate's valence edge.", "work_of_separation_J_per_m2": "The energy to part the interface into two relaxed slabs, with the film still strained.", "shortest_distance_across_A": "The shortest distance between an atom of the substrate and one of the film.", "interface_dipole_eV": "How far joining raises the film's levels against the substrate's, from where a common vacuum level puts them."}, "search": ["the learned potential PET-MAD, with D3's dispersion, relaxed 32 placings, and has a work of separation of 0.74 J/m² for this one", "CaCN₂ ends, before relaxing and in one cell of its face, in N, CaC at 0.5 Å, N at 1.0 Å, N at 2.9 Å", "ErAs ends, before relaxing and in one cell of its face, in ErAs, ErAs at 2.9 Å", "the potential has no spin, and was given Y in place of Er"], "other_endings": [], "bonding": "shortest distance across 2.35 Å (Er–N, the film's atom first); contacts within 1.17 times their covalent radii and 0.7 Å of both atoms' shortest: Er–N 5.1 per nm² at 2.35–2.62 Å, As–Ca 3.0 per nm² at 2.91–3.26 Å, Er–C 1.0 per nm² at 3.03 Å, Er–Ca 1.0 per nm² at 3.66 Å", "structure": {"cell_A": [[-7.334, 5.379, 0.0], [-3.667, -10.758, 0.0], [0.0, 0.0, 46.08]], "symbols": "N Ca C N N Ca C N N Ca C N N Ca C N N Ca C N N Ca C N N Ca C N N Ca C N N Ca C N N Ca C N N Ca C N N Ca C N N Ca C N N Ca C N N Ca C N N Ca C N N Ca C N N Ca C N N Ca C N N Ca C N N Ca C N N Ca C N N Ca C N N Ca C N N Ca C N N Ca C N N Ca C N N Ca C N N Ca C N N Ca C N N Ca C N N Ca C N N Ca C N N Ca C N N Ca C N Er As Er As Er As Er As Er As Er As Er As Er As Er As Er As Er As Er As Er As Er As Er As Er As Er As Er As Er As Er As Er As Er As Er As Er As Er As Er As Er As Er As Er As Er As", "substrate_atoms": 140, "positions_from_the_learned_potential_A": [[-5.5, -3.7, 6.7], [-7.33, -2.23, 7.14], [-5.5, -4.86, 7.06], [-5.5, -0.65, 7.45], [-7.33, -2.41, 9.54], [-5.5, -0.86, 9.96], [-7.33, -3.55, 10.0], [-3.67, -4.68, 10.46], [-5.5, -1.18, 12.42], [-7.33, -5.0, 12.91], [-5.5, -2.31, 12.91], [-5.5, -3.44, 13.39], [-7.33, -5.31, 15.34], [-5.5, -3.75, 15.82], [-7.33, -1.06, 15.82], [-3.67, -2.19, 16.31], [-5.5, -4.06, 18.26], [-7.33, -2.5, 18.74], [-5.5, -5.19, 18.74], [-5.5, -0.94, 19.23], [-7.33, -2.74, 21.19], [-5.49, -1.22, 21.7], [-7.36, -3.9, 21.58], [-3.6, -5.03, 22.3], [-5.52, -1.53, 24.2], [-7.54, -5.14, 24.32], [-5.75, -2.6, 24.74], [-5.96, -3.71, 25.26], [-5.5, 1.68, 6.7], [-7.33, 3.15, 7.14], [-5.5, 0.52, 7.06], [-9.16, -6.03, 7.45], [-7.33, 2.97, 9.54], [-9.17, -6.23, 9.96], [-7.33, 1.83, 10.0], [-3.67, 0.7, 10.46], [-9.17, -6.56, 12.42], [-7.33, 0.38, 12.91], [-5.5, 3.07, 12.91], [-5.5, 1.94, 13.39], [-7.33, 0.07, 15.34], [-5.5, 1.63, 15.82], [-7.33, 4.32, 15.82], [-7.33, -7.57, 16.31], [-5.5, 1.32, 18.26], [-7.33, 2.88, 18.74], [-5.5, 0.19, 18.74], [-9.17, -6.32, 19.23], [-7.35, 2.54, 21.23], [-9.2, -6.64, 21.61], [-7.37, 1.45, 21.78], [-3.65, 0.36, 22.24], [-5.6, 3.92, 24.31], [-7.1, 0.26, 24.73], [-5.4, 2.81, 24.78], [-5.21, 1.67, 25.23], [-1.83, -3.7, 6.7], [-3.66, -2.23, 7.14], [-1.83, -4.86, 7.06], [-1.83, -0.65, 7.45], [-3.67, -2.41, 9.54], [-1.83, -0.86, 9.96], [-3.67, -3.55, 10.0], [-7.33, 0.7, 10.46], [-1.83, -1.18, 12.42], [-3.67, -5.0, 12.91], [-1.83, -2.31, 12.91], [-1.83, -3.44, 13.39], [-3.67, -5.31, 15.34], [-1.83, -3.75, 15.82], [-3.67, -1.06, 15.82], [-7.33, 3.19, 16.31], [-1.83, -4.06, 18.26], [-3.67, -2.5, 18.74], [-1.83, -5.19, 18.74], [-1.83, -0.94, 19.23], [-3.65, -2.8, 21.27], [-1.82, -1.21, 21.63], [-3.62, -3.91, 21.78], [-7.37, 0.35, 22.34], [-1.6, -1.3, 24.08], [-3.86, -5.06, 24.76], [-2.15, -2.2, 24.71], [-2.76, -3.05, 25.34], [-5.5, -9.08, 6.7], [-7.33, -7.61, 7.14], [-1.83, 0.52, 7.06], [-5.5, -6.03, 7.45], [-7.33, -7.79, 9.54], [-5.5, -6.23, 9.96], [-3.67, 1.83, 10.0], [-3.67, -10.06, 10.46], [-5.5, -6.56, 12.42], [-3.67, 0.38, 12.91], [-5.5, -7.69, 12.91], [-5.5, -8.82, 13.39], [-3.67, 0.07, 15.34], [-5.5, -9.13, 15.82], [-7.33, -6.44, 15.82], [-3.67, -7.57, 16.31], [-1.83, 1.32, 18.26], [-7.33, -7.88, 18.74], [-1.83, 0.19, 18.74], [-5.5, -6.32, 19.23], [-3.66, 2.6, 21.25], [-5.49, -6.54, 21.61], [-3.65, 1.48, 21.74], [-3.65, -10.41, 22.05], [-5.64, -6.61, 24.07], [-3.48, 0.15, 24.62], [-5.49, -7.71, 24.58], [-5.33, -8.79, 25.15], [-9.17, -3.7, 6.7], [-3.66, -7.61, 7.14], [-9.16, -4.86, 7.06], [-9.16, -0.65, 7.45], [-3.67, -7.79, 9.54], [-9.17, -0.86, 9.96], [-3.67, -8.93, 10.0], [-7.33, -4.68, 10.46], [-9.17, -1.18, 12.42], [-3.67, -10.38, 12.91], [-9.17, -2.31, 12.91], [-9.17, -3.44, 13.39], [-3.67, -10.69, 15.34], [-9.17, -3.75, 15.82], [-3.67, -6.44, 15.82], [-7.33, -2.19, 16.31], [-9.17, -4.06, 18.26], [-3.67, -7.88, 18.74], [-9.17, -5.19, 18.74], [-9.17, -0.94, 19.23], [-3.68, -8.11, 21.2], [-9.16, -1.24, 21.66], [-3.66, -9.26, 21.61], [-7.39, -5.05, 21.98], [-9.04, -1.04, 25.23], [-3.61, -10.32, 24.42], [-9.1, -2.17, 24.68], [-9.18, -3.23, 24.11], [-8.66, -0.84, 39.23], [-4.07, -5.32, 39.38], [-4.07, -5.32, 36.43], [-8.66, -0.84, 36.4], [-8.66, -0.84, 33.51], [-4.07, -5.32, 33.51], [-4.08, -5.34, 30.58], [-8.68, -0.86, 30.61], [-8.73, -0.91, 27.66], [-4.1, -5.4, 27.74], [-6.83, 4.54, 39.23], [-2.24, 0.06, 39.38], [-2.24, 0.06, 36.43], [-6.83, 4.54, 36.4], [-6.82, 4.54, 33.51], [-2.24, 0.06, 33.51], [-2.27, 0.05, 30.57], [-6.84, 4.52, 30.66], [-6.82, 4.48, 27.91], [-2.28, -0.02, 27.66], [-4.99, -8.01, 39.23], [-7.74, -7.11, 39.38], [-7.74, -7.11, 36.43], [-4.99, -8.01, 36.4], [-4.99, -8.01, 33.51], [-7.74, -7.12, 33.51], [-7.69, -7.08, 30.56], [-4.99, -8.04, 30.58], [-5.03, -8.12, 27.55], [-7.68, -6.95, 27.69], [-6.83, -4.42, 39.23], [-9.57, -3.53, 39.38], [-9.57, -3.53, 36.43], [-6.83, -4.42, 36.4], [-6.82, -4.43, 33.51], [-9.57, -3.53, 33.51], [-9.58, -3.54, 30.55], [-6.81, -4.38, 30.6], [-6.71, -4.26, 27.65], [-9.59, -3.66, 27.61], [-3.16, -2.63, 39.23], [-5.91, -1.73, 39.38], [-5.91, -1.74, 36.43], [-3.16, -2.63, 36.4], [-3.16, -2.63, 33.51], [-5.91, -1.74, 33.51], [-5.9, -1.7, 30.58], [-3.16, -2.65, 30.61], [-3.16, -2.69, 27.64], [-5.9, -1.54, 27.75], [-4.99, 0.96, 39.23], [-7.74, 1.85, 39.38], [-7.74, 1.85, 36.43], [-4.99, 0.95, 36.4], [-4.99, 0.95, 33.51], [-7.74, 1.85, 33.51], [-7.76, 1.81, 30.58], [-4.98, 1.0, 30.63], [-5.0, 1.12, 27.71], [-7.75, 1.8, 27.69]], "relaxed_positions_A": [[-5.5, -3.7, 6.7], [-7.33, -2.23, 7.14], [-5.5, -4.86, 7.06], [-5.5, -0.65, 7.45], [-7.33, -2.41, 9.54], [-5.5, -0.86, 9.96], [-7.33, -3.55, 10.0], [-3.67, -4.68, 10.46], [-5.5, -1.18, 12.42], [-7.33, -5.0, 12.91], [-5.5, -2.31, 12.91], [-5.5, -3.44, 13.39], [-7.33, -5.31, 15.34], [-5.5, -3.75, 15.82], [-7.33, -1.06, 15.82], [-3.67, -2.19, 16.31], [-5.5, -4.06, 18.26], [-7.33, -2.5, 18.74], [-5.5, -5.19, 18.74], [-5.5, -0.94, 19.23], [-7.3, -2.76, 21.15], [-5.48, -1.22, 21.69], [-7.36, -3.92, 21.55], [-3.59, -5.05, 22.22], [-5.52, -1.51, 24.1], [-7.59, -5.15, 24.34], [-5.76, -2.6, 24.61], [-5.98, -3.69, 25.12], [-5.5, 1.68, 6.7], [-7.33, 3.15, 7.14], [-5.5, 0.52, 7.06], [-9.16, -6.03, 7.45], [-7.33, 2.97, 9.54], [-9.17, -6.23, 9.96], [-7.33, 1.83, 10.0], [-3.67, 0.7, 10.46], [-9.17, -6.56, 12.42], [-7.33, 0.38, 12.91], [-5.5, 3.07, 12.91], [-5.5, 1.94, 13.39], [-7.33, 0.07, 15.34], [-5.5, 1.63, 15.82], [-7.33, 4.32, 15.82], [-7.33, -7.57, 16.31], [-5.5, 1.32, 18.26], [-7.33, 2.88, 18.74], [-5.5, 0.19, 18.74], [-9.17, -6.32, 19.23], [-7.35, 2.51, 21.16], [-9.2, -6.68, 21.64], [-7.37, 1.42, 21.71], [-3.63, 0.33, 22.17], [-5.62, 3.91, 24.16], [-7.08, 0.26, 24.7], [-5.39, 2.79, 24.62], [-5.19, 1.67, 25.08], [-1.83, -3.7, 6.7], [-3.66, -2.23, 7.14], [-1.83, -4.86, 7.06], [-1.83, -0.65, 7.45], [-3.67, -2.41, 9.54], [-1.83, -0.86, 9.96], [-3.67, -3.55, 10.0], [-7.33, 0.7, 10.46], [-1.83, -1.18, 12.42], [-3.67, -5.0, 12.91], [-1.83, -2.31, 12.91], [-1.83, -3.44, 13.39], [-3.67, -5.31, 15.34], [-1.83, -3.75, 15.82], [-3.67, -1.06, 15.82], [-7.33, 3.19, 16.31], [-1.83, -4.06, 18.26], [-3.67, -2.5, 18.74], [-1.83, -5.19, 18.74], [-1.83, -0.94, 19.23], [-3.66, -2.81, 21.2], [-1.81, -1.24, 21.63], [-3.62, -3.93, 21.71], [-7.38, 0.32, 22.28], [-1.55, -1.3, 24.01], [-3.89, -5.04, 24.7], [-2.15, -2.2, 24.6], [-2.82, -3.01, 25.22], [-5.5, -9.08, 6.7], [-7.33, -7.61, 7.14], [-1.83, 0.52, 7.06], [-5.5, -6.03, 7.45], [-7.33, -7.79, 9.54], [-5.5, -6.23, 9.96], [-3.67, 1.83, 10.0], [-3.67, -10.06, 10.46], [-5.5, -6.56, 12.42], [-3.67, 0.38, 12.91], [-5.5, -7.69, 12.91], [-5.5, -8.82, 13.39], [-3.67, 0.07, 15.34], [-5.5, -9.13, 15.82], [-7.33, -6.44, 15.82], [-3.67, -7.57, 16.31], [-1.83, 1.32, 18.26], [-7.33, -7.88, 18.74], [-1.83, 0.19, 18.74], [-5.5, -6.32, 19.23], [-3.65, 2.58, 21.19], [-5.5, -6.54, 21.62], [-3.64, 1.46, 21.68], [-3.65, -10.43, 21.97], [-5.67, -6.59, 24.0], [-3.47, 0.11, 24.61], [-5.52, -7.7, 24.49], [-5.35, -8.79, 25.01], [-9.17, -3.7, 6.7], [-3.66, -7.61, 7.14], [-9.16, -4.86, 7.06], [-9.16, -0.65, 7.45], [-3.67, -7.79, 9.54], [-9.17, -0.86, 9.96], [-3.67, -8.93, 10.0], [-7.33, -4.68, 10.46], [-9.17, -1.18, 12.42], [-3.67, -10.38, 12.91], [-9.17, -2.31, 12.91], [-9.17, -3.44, 13.39], [-3.67, -10.69, 15.34], [-9.17, -3.75, 15.82], [-3.67, -6.44, 15.82], [-7.33, -2.19, 16.31], [-9.17, -4.06, 18.26], [-3.67, -7.88, 18.74], [-9.17, -5.19, 18.74], [-9.17, -0.94, 19.23], [-3.7, -8.12, 21.16], [-9.16, -1.32, 21.74], [-3.67, -9.28, 21.55], [-7.41, -5.07, 21.95], [-9.06, -1.02, 25.07], [-3.61, -10.3, 24.4], [-9.13, -2.14, 24.53], [-9.2, -3.19, 23.92], [-8.65, -0.84, 38.99], [-4.07, -5.32, 39.14], [-4.07, -5.32, 36.19], [-8.65, -0.84, 36.15], [-8.65, -0.84, 33.26], [-4.07, -5.33, 33.26], [-4.07, -5.34, 30.41], [-8.67, -0.87, 30.4], [-8.74, -0.92, 27.53], [-4.1, -5.41, 27.57], [-6.82, 4.54, 38.99], [-2.23, 0.06, 39.14], [-2.23, 0.05, 36.19], [-6.82, 4.54, 36.15], [-6.82, 4.54, 33.26], [-2.23, 0.05, 33.26], [-2.26, 0.05, 30.4], [-6.82, 4.52, 30.45], [-6.8, 4.47, 27.76], [-2.26, -0.03, 27.49], [-4.99, -8.01, 38.99], [-7.73, -7.12, 39.14], [-7.74, -7.12, 36.19], [-4.99, -8.01, 36.15], [-4.98, -8.02, 33.26], [-7.74, -7.12, 33.26], [-7.69, -7.09, 30.39], [-4.98, -8.04, 30.37], [-5.04, -8.12, 27.44], [-7.69, -6.96, 27.49], [-6.82, -4.43, 38.99], [-9.57, -3.53, 39.14], [-9.57, -3.53, 36.19], [-6.82, -4.43, 36.15], [-6.82, -4.43, 33.26], [-9.57, -3.53, 33.26], [-9.57, -3.54, 30.38], [-6.81, -4.39, 30.4], [-6.7, -4.27, 27.57], [-9.58, -3.66, 27.39], [-3.15, -2.63, 38.99], [-5.9, -1.74, 39.14], [-5.9, -1.74, 36.19], [-3.15, -2.63, 36.15], [-3.15, -2.64, 33.26], [-5.9, -1.74, 33.26], [-5.9, -1.7, 30.39], [-3.16, -2.65, 30.41], [-3.14, -2.69, 27.53], [-5.9, -1.55, 27.55], [-4.99, 0.95, 38.99], [-7.73, 1.85, 39.14], [-7.74, 1.85, 36.19], [-4.99, 0.95, 36.15], [-4.98, 0.95, 33.26], [-7.74, 1.85, 33.26], [-7.76, 1.81, 30.4], [-4.97, 1.0, 30.43], [-5.0, 1.11, 27.61], [-7.74, 1.8, 27.5]], "largest_force_eV_per_A": 0.127}, "notes_on_the_results": {"warnings": ["ErAs has few states at its Fermi level, which its faces, strain or doping can therefore move, and it's calculated without spin–orbit coupling.", "The joined cell has rearranged, moving an atom of N in CaCN₂ by 1.3 Å, and another search could end elsewhere."]}, "run_times": ["structure search with the learned potential PET-MAD and D3 (200 atoms): 933 s on 16 vCPUs (AMD EPYC).", "r²SCAN+rVV10 potentials and edges of a bulk crystal in our DFT code (4 atoms): 5 s on 16 vCPUs (AMD EPYC).", "HSE06 band edges of a bulk crystal in our DFT code (4 atoms): 8 s on 16 vCPUs (Intel Xeon).", "r²SCAN+rVV10 relaxation of a slab in our DFT code, 3 runs (60 to 200 atoms): 73 to 1,171 s each on 16 vCPUs (AMD EPYC).", "r²SCAN+rVV10 single point of a slab in our DFT code, 2 runs (140 to 200 atoms): 136 to 581 s each on 60 vCPUs (AMD EPYC, Intel Xeon).", "r²SCAN+rVV10 single point of a slab in our DFT code (60 atoms): 111 s on 16 vCPUs (Intel Xeon)."]}